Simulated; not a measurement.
{"property": "nucleation of a metal on a surface: a small cluster, flat against heaped", "metal": "Ir", "atoms": 3, "substrate": "bare WC(0001), ending in W", "series": ["Ir clusters on bare WC(0001), ending in W, by the number of atoms", "Clusters of 3 atoms on bare WC(0001), ending in W, by the metal", "Clusters of 3 Ir atoms, by the substrate"], "slab": "The slab was cut from the bulk crystal, with 7 atomic layers, and W outermost on both sides. The lowest 3 are held at the bulk's places. Its cell has 84 atoms.", "method": "Plane-wave PAW DFT, with a dipole correction, a 3×3 k-mesh and 0.15 eV of Gaussian smearing, from which the energies are extrapolated to none. r²SCAN+rVV10 (cutoff 570 eV) chose the structures. RPBE (420 eV) and PBEsol (420 eV) relaxed those again wherever they give a value, with no wider search. All are on r²SCAN+rVV10's lattice. In the DFT code each final energy had a search for lower electronic states with collinear spins, which doesn't try every magnetic order. There is no spin–orbit, zero-point or thermal term, and no vibrations were calculated. The free atom is in each method's lowest state, which needn't be the real atom's.", "search": "The learned potentials PET-MAD-S v1.6.0 and PET-OMat-S v1.0.0 (with D3) and a third one relaxed 370 random, grown and altered starts, and any that split or came within 4.3 Å of its periodic image was dropped. r²SCAN+rVV10 at 450 eV on a 2×2 k-mesh shifted off Γ began to relax 10 of their low structures, and went on with 2, of which 2 had the full settings. A potential also chose some of the relaxations' steps, but every structure here ends on DFT's own forces (at most 0.06 eV/Å, or 0.08 in the other relaxed methods).", "definitions": "A cluster is heaped if an atom sits on top of others, or stands over 1.2 Å above one and clearly further from the slab, so an upright one counts. Any other is called flat, and can be tilted, puckered or even three-dimensional. Either may be a saddle. One under which a bond of the slab has parted counts apart, as reacted. Reactions, alloying and defects weren't searched for. But for their difference, the energies are of the lower of flat and heaped, and a positive binding is a gain.", "known_errors": "This method missed our own marks against measurements. In r²SCAN+rVV10, dimers' binding on metals had a median error of 47% (0.09 eV; always guessing the measured median gives 34%), too strong in 6 of 14, with the right sign in 10 of 11 changes over 0.1 eV. Lone atoms' binding, nearly all on metals, had a median error of 26% (0.53 eV; always guessing the measured median gives 15%), too strong in 21 of 26, with the right sign in 48 of 62 changes over 0.1 eV. Whether the flat cluster of six is the lower gave the observed wetting in 50 of 59 pairs, and wrongly said 'wets' in 9 and 'does not wet' in 0, while guessing that metals alone are wetted gets 50. No nitride, silica or passivated face was among these. A search of twice the effort from another seed, on 25 random pairs of this sort, ended over 0.1 eV lower for 8 of 129 structures and as much higher for 1 (by at most 1.2 eV, or 11% of that one's binding against free atoms). It found 6 forms that the first hadn't, and missed 3. With a denser mesh (and a metal one layer thicker) or a wider sheet, the binding per atom of 12 clusters of four against free atoms moved by at most 0.09 eV (2%). Heaped less flat moved by at most 0.11 eV (10% of its mean size), but for one case whose new search missed the lowest heap, by 2.0 eV.", "energies_eV": {"heaped less flat, for the whole cluster (positive if flat is lower)": {"r²SCAN+rVV10": 3.63, "RPBE": 3.22, "PBEsol": 3.61}, "binding per atom, against lone adatoms": {"r²SCAN+rVV10": 0.22, "RPBE": 0.14, "PBEsol": 0.21}, "binding of the last atom, against a lone adatom": {"r²SCAN+rVV10": 0.64, "RPBE": 0.49, "PBEsol": 0.59}, "energy per atom over the bulk metal": {"r²SCAN+rVV10": 0.02, "RPBE": -0.21, "PBEsol": 0.06}, "binding per atom, against free atoms": {"r²SCAN+rVV10": 7.56, "RPBE": 6.73, "PBEsol": 8.32}}, "agreement_on_the_sign": {"heaped less flat, for the whole cluster (positive if flat is lower)": "all 3 methods agree", "binding per atom, against lone adatoms": "all 3 methods agree"}, "structures_in_r²SCAN+rVV10": {"surface_cell_ang": [[10.07, 0.0], [-5.04, 8.72]], "flat": {"shape": "a line", "raised_atoms": 0, "distances_between_neighbours_ang": [2.74, 2.74], "each_atom's_nearest_in_the_slab_ang": ["W 2.52, W 2.55, W 2.55", "W 2.43, W 2.51, W 2.63", "W 2.43, W 2.51, W 2.63"], "heights_over_the_clean_slab's_highest_atom_but_H_ang": [1.91, 1.88, 1.88], "largest_move_of_a_slab_atom_but_H_ang": 0.09, "bader_charge_e": -2.3, "atoms'_Hirshfeld_moments_muB": [0.0, 0.0, 0.0], "moment_of_the_cell_muB": 0.0, "work_function_eV": 4.26, "binding_within_the_cluster_lifted_off_and_frozen_eV": 5.28, "binding_of_that_frozen_cluster_to_the_slab_eV": 17.4, "distance_to_its_periodic_image_ang": 6.0, "atoms_from_its_middle_ang": ["Ir -0.05 -0.08 0.02", "Ir 2.40 -1.33 -0.01", "Ir -2.35 1.41 -0.01"], "nearest_slab_atoms_ang": ["W 3.33 -0.05 -1.85", "W -1.71 2.86 -1.85", "W -1.76 -0.17 -1.87", "W 0.73 -1.61 -1.87", "W 0.81 1.41 -1.83", "W 3.28 -3.00 -1.85", "W -4.24 1.34 -1.85", "C -2.58 1.35 -3.24", "C 2.46 -1.56 -3.24", "C -0.07 -0.11 -3.24"]}, "heaped": {"shape": "planar", "raised_atoms": 1, "distances_between_neighbours_ang": [2.35, 2.39], "each_atom's_nearest_in_the_slab_ang": ["W 2.50, W 2.51, W 2.51", "W 2.48, W 2.48, W 2.65", "W 3.32"], "heights_over_the_clean_slab's_highest_atom_but_H_ang": [1.88, 1.89, 3.39], "largest_move_of_a_slab_atom_but_H_ang": 0.08, "bader_charge_e": -1.78, "atoms'_Hirshfeld_moments_muB": [0.0, 0.0, 0.0], "moment_of_the_cell_muB": 0.0, "work_function_eV": 4.77, "binding_within_the_cluster_lifted_off_and_frozen_eV": 7.33, "binding_of_that_frozen_cluster_to_the_slab_eV": 11.72, "distance_to_its_periodic_image_ang": 6.4, "atoms_from_its_middle_ang": ["Ir -0.92 -1.59 -0.51", "Ir 0.91 1.57 -0.50", "Ir 0.01 0.01 1.01"], "nearest_slab_atoms_ang": ["W 2.53 1.33 -2.36", "W -0.11 2.86 -2.36", "W -0.05 -0.09 -2.32", "W -0.02 -3.04 -2.35", "W -2.62 -1.54 -2.35", "C -0.90 -1.57 -3.74"]}}, "lone_adatom": {"binding_against_the_free_atom_eV": {"r²SCAN+rVV10": 7.34, "RPBE": 6.6, "PBEsol": 8.11}, "in_r²SCAN+rVV10": {"each_atom's_nearest_in_the_slab_ang": ["W 2.49, W 2.49, W 2.49"], "heights_over_the_clean_slab's_highest_atom_but_H_ang": [1.85], "largest_move_of_a_slab_atom_but_H_ang": 0.06, "bader_charge_e": -0.84, "atoms'_Hirshfeld_moments_muB": [0.4], "moment_of_the_cell_muB": 1.1, "work_function_eV": 4.61}}, "free_atom's_unpaired_electrons": {"r²SCAN+rVV10": 3.0, "RPBE": 3.0, "PBEsol": 3.0}, "bulk_metal_cohesive_energy_eV": {"r²SCAN+rVV10": 7.58, "RPBE": 6.53, "PBEsol": 8.38}, "clean_slab_in_r²SCAN+rVV10": {"work_function_eV": 5.18}, "other_runs": "Those of the lone adatom, the clean slab and the other references are in this pair's record of two atoms, and each smaller cluster's in its own.", "run_times": ["relaxations with a learned potential, and not DFT, 3 runs (87 atoms): 1 to 13 s each on one shared H100.", "search for a cluster's structures on the learned potential PET-MAD-S v1.6.0 (87 atoms): 564 s on 8 vCPUs (AMD EPYC).", "search for a cluster's structures on the learned potential PET-OMat-S v1.0.0 (87 atoms): 161 s on 8 vCPUs (Intel Xeon).", "r²SCAN+rVV10 points of a first look at a cluster, in the DFT code, 6 runs (87 atoms): 144 to 550 s each on 8 vCPUs (AMD EPYC, Intel Xeon).", "r²SCAN+rVV10 points of a first look at a cluster (first steps chosen on PET-MAD-S v1.6.0, corrected to them), in the DFT code, 3 runs (87 atoms): 208 to 322 s each on 8 vCPUs (AMD EPYC, Intel Xeon).", "r²SCAN+rVV10 points of a first look at a cluster (first steps chosen on PET-OMat-S v1.0.0, corrected to them), in the DFT code (87 atoms): 277 s on 8 vCPUs (AMD EPYC).", "r²SCAN+rVV10 points that relax a cluster, with the search for lower states (first steps chosen on PET-MAD-S v1.6.0, corrected to them), in the DFT code (87 atoms): 977 s on 16 vCPUs (AMD EPYC).", "r²SCAN+rVV10 points that relax a cluster, with the search for lower states, in the DFT code (87 atoms): 1,378 s on 16 vCPUs (Intel Xeon).", "RPBE points that relax a cluster, with the search for lower states (first steps chosen on PET-MAD-S v1.6.0, corrected to them), in the DFT code (87 atoms): 273 s on 16 vCPUs (Intel Xeon).", "PBEsol points that relax a cluster, with the search for lower states (first steps chosen on PET-MAD-S v1.6.0, corrected to them), in the DFT code (87 atoms): 262 s on 16 vCPUs (Intel Xeon).", "r²SCAN+rVV10 single points of a cluster lifted off its slab, with the search for lower states, in the DFT code, 2 runs (3 atoms): 297 to 922 s each on 8 vCPUs (AMD EPYC, Intel Xeon).", "RPBE points that relax a cluster, with the search for lower states, in the DFT code (87 atoms): 522 s on 16 vCPUs (Intel Xeon).", "PBEsol points that relax a cluster, with the search for lower states, in the DFT code (87 atoms): 227 s on 16 vCPUs (Intel Xeon)."]}